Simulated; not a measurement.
{"material": "P2₁/m ZrS₃(001) on Fd-3m C(110)", "family": "junctions of semiconductors and insulators", "design": {"substrate": "C", "film": "ZrS3", "fit": 1}, "method": "One abrupt interface between two stoichiometric slabs in vacuum, at 0 K, with the film strained to the substrate. Indices are on the axes of each space group's standard setting. Each crystal was relaxed beforehand in r²SCAN+rVV10 in VASP. The learned potential PET-MAD ranked its faces and endings, and with D3 chose the arrangement, and but for magnetic metals and some other magnets set the film's thinning and inner displacements and each slab's far face, which DFT holds as they are. r²SCAN+rVV10 in our DFT code (PAW, 480 eV, dipole correction) relaxed up to 6 Å on each side of the interface, and the same atoms of each slab alone, for up to three pairs of endings. The values are those of the pair with the highest work of separation less the cost of its two cuts, which is the potential's less what the bare slabs gain in DFT. A bare slab of diamond, Si, Ge or SiC is then run again, as a single point, from alternating spins on its atoms that lack a fourth neighbour. If that lowers it by over 0.02 J/m², the joined cell is run from the same start. A cell that spin lowers by over 0.005 J/m², and leaves with a force of over 0.3 eV/Å, is relaxed again with it, and each cell's lowest state counts. That is done for the first pair of endings, and for any other that trails it by less than the first's bare slabs gain plus 0.15 J/m², and their ranking then counts each joined cell's gain too. Band edges are those of the unstrained bulk crystals in HSE06, plus any spin–orbit shift, lined up by the atoms' potentials in each slab's middle, and followed to the interface along any field there. The spin–orbit shifts of ZrS₃ are from r²SCAN in VASP.", "check_against_measurements": {"summary": "The valence offsets were compared with published measurements on 103 pairs, whatever face was measured, and the conduction offsets on 40, many of them derived from measured gaps. They were 0.91 and 0.93 eV off (root mean square). Half of the valence offsets were within 0.38 eV, but 19 missed by over 1 eV, and the worst by 3.9 eV. Sorted afterwards, those with a face that is said to be made neutral by a partly filled plane, or with a warning of a field, did no better than predicting no change, and those with a gap of over 6 eV were about 1.2 eV off. The work and the dipole are unchecked. About a fifth of the library was added after this comparison: most of its magnets, ordered alloys and semimetals, every crystal of over 24 atoms, and those with Pr, Nd or a noble gas.", "properties": {"valence offset": {"bar": "missed, with a mean error in a change of 0.92 eV, against a bar of 0.35 and 1.76 for predicting no change", "least_change_taken_as_resolved": "0.95 eV"}, "conduction offset": {"bar": "missed, with a mean error in a change of 0.70 eV, against a bar of 0.35 and 1.42 for predicting no change", "least_change_taken_as_resolved": "0.95 eV"}}}, "known_limit": "Our DFT code often warns that a k-mesh, which is shifted off Γ, lacks the crystal's symmetry. For 107 bulk crystals with that warning, the HSE06 gaps were within 0.1 eV of VASP's. Its effect on the slabs is untested.", "warnings": ["Nothing tests how far the two crystals would react in time, or whether this interface could be grown. Other faces, endings or oxygen contents can give very different values."], "caution": "Some of these results are doubtful; see the notes after them.", "substrate": {"formula": "C", "space_group": "Fd-3m", "lattice_lengths_A": [3.559, 3.559, 3.559], "face": "(110)", "cells_in_the_ending": 1, "outer_planes_before_relaxing": "C₂, C₂ at 1.3 Å, C₂ at 2.5 Å", "hse06_gap_eV": 5.3, "r2scan_rvv10_gap_without_spin_orbit_coupling_eV": 4.34, "spin_orbit_coupling_included": false, "bare_ionisation_energy_eV": 6.66, "bare_electron_affinity_eV": 1.35}, "film": {"formula": "ZrS3", "space_group": "P2_1/m", "lattice_lengths_A": [5.143, 3.637, 9.022], "face": "(001)", "cells_in_the_ending": 1, "outer_planes_before_relaxing": "S₂, Zr at 1.6 Å, S at 2.5 Å", "on_the_relaxed_bare_face": "each element's outermost atom lies at a depth of 0.0 Å for S and 1.6 Å for Zr", "note": "The lattice lengths are the unstrained crystal's, and the bare levels the strained film's.", "hse06_gap_eV": 1.96, "r2scan_rvv10_gap_without_spin_orbit_coupling_eV": 1.43, "spin_orbit_coupling_included": true, "bare_ionisation_energy_eV": 6.52, "bare_electron_affinity_eV": 4.56}, "fit": "1 cell of ZrS₃(001) on 2 of C(110), with [010] along [001], in 17.9 Å² and 72 atoms; the film is strained by −2.1% and −2.1% in the plane and +1.6% along its normal", "values": {"valence_offset_eV": 0.16, "conduction_offset_eV": -3.19, "work_of_separation_J_per_m2": 0.49, "shortest_distance_across_A": 1.83, "interface_dipole_eV": 0.02, "alignment": "straddling (type I), with the lower conduction edge in ZrS₃ and the higher valence edge in ZrS₃"}, "standard_errors": {}, "definitions": {"valence_offset_eV": "The film's valence edge less the substrate's.", "conduction_offset_eV": "The film's conduction edge less the substrate's.", "work_of_separation_J_per_m2": "The energy to part the interface into two relaxed slabs, with the film still strained.", "shortest_distance_across_A": "The shortest distance between an atom of the substrate and one of the film.", "interface_dipole_eV": "How far joining raises the film's levels against the substrate's, from where a common vacuum level puts them."}, "search": ["the learned potential PET-MAD, with D3's dispersion, relaxed 32 placings, and has a work of separation of 0.76 J/m² for this one", "C ends, before relaxing and in one cell of its face, in C₂, C₂ at 1.3 Å, C₂ at 2.5 Å", "ZrS₃ ends, before relaxing and in one cell of its face, in S₂, Zr at 1.6 Å, S at 2.5 Å", "the far face of C, away from the interface, is capped with hydrogen, which the count of atoms includes"], "other_endings": [], "bonding": "shortest distance across 1.83 Å (S–C, the film's atom first); contacts within 1.17 times their covalent radii and 0.7 Å of both atoms' shortest: S–C 11.2 per nm² at 1.83 Å, Zr–C 5.6 per nm² at 2.90 Å", "structure": {"cell_A": [[0.0, 3.559, 0.0], [-5.033, 0.0, 0.0], [0.0, 0.0, 53.76]], "symbols": "C C C C C C C C C C C C C C C C C C C C C C H H C C C C C C C C C C C C C C C C C C C C C C H H S S Zr S S Zr S S S S Zr S S Zr S S S S Zr S S Zr S S", "substrate_atoms": 48, "positions_from_the_learned_potential_A": [[-1.26, 2.65, 8.22], [-2.52, 1.8, 8.22], [-2.52, 0.89, 9.45], [-1.26, 0.0, 9.45], [-1.26, 2.67, 10.7], [-2.52, 1.78, 10.7], [-2.52, 0.89, 11.96], [-1.26, 0.0, 11.96], [-1.26, 2.67, 13.22], [-2.52, 1.78, 13.22], [-2.52, 0.89, 14.47], [-1.26, 0.0, 14.47], [-1.26, 2.67, 15.73], [-2.52, 1.78, 15.73], [-2.52, 0.89, 16.99], [-1.26, 0.0, 16.99], [-1.26, 2.67, 18.25], [-2.52, 1.78, 18.23], [-2.52, 0.88, 19.52], [-1.26, 0.02, 19.51], [-1.27, 2.6, 20.73], [-2.52, 1.82, 20.65], [-1.26, 3.25, 7.31], [-2.52, 1.2, 7.31], [-3.77, 2.65, 8.22], [-0.0, 1.8, 8.22], [-0.0, 0.89, 9.45], [-3.78, 0.0, 9.45], [-3.78, 2.67, 10.7], [-5.03, 1.78, 10.7], [0.0, 0.89, 11.96], [-3.77, 0.0, 11.96], [-3.77, 2.67, 13.22], [0.0, 1.78, 13.22], [0.0, 0.89, 14.47], [-3.77, 0.0, 14.47], [-3.77, 2.67, 15.73], [0.0, 1.78, 15.73], [0.0, 0.89, 16.99], [-3.77, 0.0, 16.99], [-3.78, 2.67, 18.25], [-0.0, 1.78, 18.24], [-0.0, 0.88, 19.53], [-3.78, 0.02, 19.51], [-3.77, 2.6, 20.73], [-0.0, 1.82, 20.7], [-3.78, 3.25, 7.31], [-0.0, 1.2, 7.31], [-0.81, 1.47, 46.44], [-3.78, 1.46, 46.45], [-4.8, 3.24, 44.85], [-2.29, 3.24, 43.92], [-4.8, 1.46, 42.96], [-2.29, 1.46, 42.03], [-3.32, 3.25, 40.45], [-1.26, 3.24, 40.43], [-4.69, 1.48, 37.36], [-2.63, 1.46, 37.36], [-3.66, 3.24, 35.76], [-1.14, 3.24, 34.84], [-3.66, 1.46, 33.87], [-1.15, 1.46, 32.95], [-2.18, 3.25, 31.36], [-0.12, 3.24, 31.35], [-3.55, 1.48, 28.27], [-1.49, 1.46, 28.27], [-2.52, 3.24, 26.68], [-0.0, 3.29, 25.7], [-2.52, 1.45, 24.79], [-0.0, 1.54, 23.78], [-1.33, 3.36, 22.43], [-3.71, 3.36, 22.43]], "relaxed_positions_A": [[-1.26, 2.65, 8.22], [-2.52, 1.8, 8.22], [-2.52, 0.89, 9.45], [-1.26, 0.0, 9.45], [-1.26, 2.67, 10.7], [-2.52, 1.78, 10.7], [-2.52, 0.89, 11.96], [-1.26, 0.0, 11.96], [-1.26, 2.67, 13.22], [-2.52, 1.78, 13.22], [-2.52, 0.89, 14.47], [-1.26, 0.0, 14.47], [-1.26, 2.67, 15.73], [-2.52, 1.78, 15.73], [-2.52, 0.89, 16.99], [-1.26, 0.0, 16.99], [-1.26, 2.67, 18.25], [-2.52, 1.78, 18.23], [-2.52, 0.88, 19.5], [-1.26, 0.01, 19.51], [-1.25, 2.61, 20.74], [-2.52, 1.83, 20.64], [-1.26, 3.25, 7.31], [-2.52, 1.2, 7.31], [-3.77, 2.65, 8.22], [-0.0, 1.8, 8.22], [-0.0, 0.89, 9.45], [-3.78, 0.0, 9.45], [-3.78, 2.67, 10.7], [-5.03, 1.78, 10.7], [0.0, 0.89, 11.96], [-3.77, 0.0, 11.96], [-3.77, 2.67, 13.22], [0.0, 1.78, 13.22], [0.0, 0.89, 14.47], [-3.77, 0.0, 14.47], [-3.77, 2.67, 15.73], [0.0, 1.78, 15.73], [0.0, 0.89, 16.99], [-3.77, 0.0, 16.99], [-3.78, 2.67, 18.25], [-0.0, 1.78, 18.25], [-0.0, 0.89, 19.54], [-3.78, 0.01, 19.51], [-3.78, 2.61, 20.74], [-0.0, 1.79, 20.77], [-3.78, 3.25, 7.31], [-0.0, 1.2, 7.31], [-0.81, 1.49, 46.37], [-3.77, 1.48, 46.38], [-4.8, 3.27, 44.78], [-2.28, 3.27, 43.84], [-4.8, 1.49, 42.89], [-2.28, 1.49, 41.96], [-3.32, 3.27, 40.37], [-1.26, 3.26, 40.36], [-4.69, 1.5, 37.28], [-2.62, 1.48, 37.28], [-3.66, 3.27, 35.69], [-1.14, 3.27, 34.77], [-3.66, 1.49, 33.79], [-1.14, 1.49, 32.87], [-2.18, 3.27, 31.29], [-0.12, 3.26, 31.27], [-3.55, 1.5, 28.2], [-1.48, 1.48, 28.19], [-2.52, 3.27, 26.6], [0.0, 3.3, 25.6], [-2.52, 1.48, 24.74], [0.0, 1.57, 23.66], [-1.34, 3.35, 22.41], [-3.69, 3.35, 22.41]], "largest_force_eV_per_A": 0.035}, "spins_of_the_dangling_bonds": ["from a start with alternating spins, and in our DFT code's spheres, the 4 atoms with dangling bonds on C's joining face keep 0.26 µB, of both signs, when it's bare, and 0.00 to 0.29 µB in the joined cell", "spin on the dangling bonds of its joining face lowers C's bare slab by 0.30 J/m², once it's relaxed again", "starting the dangling bonds with spin lowers the joined cell by 0.19 J/m², once it's relaxed again"], "notes_on_the_results": {"warnings": ["Alone, the slab of C has states deep in its gap, as a face that isn't fully reconstructed does. Its bare levels, the dipole and the work may therefore be far from a real surface's, and so may the line-up where the crystals hardly bond.", "The joined cell has next to no gap in r²SCAN, so the offsets depend on how the states there are filled.", "The dangling bonds' spins were started only in the collinear ways that the method names, on structures that were found without them. r²SCAN often favours magnetism too much, and the real face may have none."]}, "run_times": ["structure search with the learned potential PET-MAD and D3 (72 atoms): 237 s on 16 vCPUs (AMD EPYC).", "r²SCAN+rVV10 potentials and edges of a bulk crystal in our DFT code, 2 runs (2 to 8 atoms): 7 to 8 s each on 16 vCPUs (AMD EPYC).", "HSE06 band edges of a bulk crystal in our DFT code, 2 runs (2 to 8 atoms): 4 to 9 s each on 16 vCPUs (AMD EPYC).", "r²SCAN+rVV10 relaxation of a slab in our DFT code, 3 runs (24 to 72 atoms): 54 to 286 s each on 16 vCPUs (AMD EPYC, Intel Xeon).", "r²SCAN+rVV10 single point of a slab in our DFT code, 3 runs (24 to 72 atoms): 8 to 51 s each on 16 vCPUs (AMD EPYC, Intel Xeon).", "r²SCAN+rVV10 single point of a slab, from further starts of its spins, in our DFT code, 4 runs (48 to 72 atoms): 26 to 225 s each on 16 vCPUs (AMD EPYC, Intel Xeon).", "r²SCAN+rVV10 relaxation of a slab, from further starts of its spins, in our DFT code, 2 runs (48 to 72 atoms): 434 to 443 s each on 16 vCPUs (Intel Xeon).", "HSE06 band edges of C, at listed points and over the zone, in our DFT code (2 atoms): 6 s on 16 vCPUs (AMD EPYC).", "HSE06 band edges of ZrS₃, at listed points and over the zone, in our DFT code (8 atoms): 13 s on 16 vCPUs (AMD EPYC)."]}